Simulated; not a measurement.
{"material": "Fm-3m LaTe(100) on R-3 CaSnO₃(0001)", "family": "metals on semiconductors and insulators", "design": {"substrate": "CaSnO3 R-3", "film": "LaTe", "fit": 1}, "method": "One abrupt interface between two stoichiometric slabs in vacuum, at 0 K, with the film strained to the substrate. Indices are on the axes of each space group's standard setting. Each crystal was relaxed beforehand in r²SCAN+rVV10 in VASP. The learned potential PET-MAD ranked its faces and endings, and with D3 chose the arrangement, and but for magnetic metals and some other magnets set the film's thinning and inner displacements and each slab's far face, which DFT holds as they are. r²SCAN+rVV10 in our DFT code (PAW, 480 eV, dipole correction) relaxed up to 6 Å on each side of the interface, and the same atoms of each slab alone, for up to three pairs of endings. The values are those of the pair with the highest work of separation less the cost of its two cuts, which is the potential's less what the bare slabs gain in DFT. Band edges are those of the unstrained bulk crystals in HSE06, plus any spin–orbit shift from r²SCAN in VASP, lined up by the atoms' potentials in each slab's middle, and followed to the interface along any field there.", "check_against_measurements": {"summary": "The barriers were compared with published measurements on 249 pairs, whatever face was measured and with a pair's two barriers related by its measured gap, and were 0.45 eV off for electrons and 0.53 for holes (root mean square), with the largest misses on wide gaps. Their differences between two substrates under one metal beat predicting none, though for electrons only narrowly without the gaps of over 5 eV, but those between two metals on one substrate didn't: they were 0.44 eV off against 0.38, though 70% of those measured at 0.2 eV or more had the right sign. The works were compared with those of 62 pairs, mostly from liquid drops on ceramics or glass and then raised by 28% (the median by which the solid metals' calculated surface energies exceed their liquids' measured surface tensions), and were 0.76 J/m² too high on average, most of all on nitrides, SiC and diamond, and their differences were worse than predicting none (1.04 against 0.54 J/m²). The dipole is unchecked. Where two metals' barriers were calculated to differ by 0.65 eV or more, the measured difference was typically a third of that, so a ranking of metals is the calculation's, and may not hold in real contacts. The 25 electron barriers that were calculated at 0.6 eV or less, with 1.5 eV or more for holes, were 0.5 eV too low on average. About a fifth of the library was added after this comparison: most of its magnets, ordered alloys and semimetals, every crystal of over 24 atoms, and those with Pr, Nd or a noble gas. Eleven electron barriers with those metals, seven of them Cr's, were then 0.77 eV off, or 0.43 without Cr on BN, which was 2.2 eV too low. Three more were stopped unfinished.", "properties": {"electron barrier": {"bar": "missed, with an error in a change of substrate of 0.63 eV, against a bar of 0.40 and 1.31 for predicting no change", "least_change_taken_as_resolved": "0.65 eV"}, "hole barrier": {"bar": "missed, with an error in a change of substrate of 0.80 eV, against a bar of 0.40 and 1.71 for predicting no change", "least_change_taken_as_resolved": "0.8 eV"}}, "failed": {"a barrier's change between two metals on one substrate": "an error of 0.44 eV, against a bar of 0.40 and 0.38 for predicting no change", "work of separation": "an error in a change of 1.04 J/m², against a bar of 0.45 and 0.54 for predicting no change"}}, "known_limit": "Against measurements of liquid metals on crystals with a gap, this method's works of separation did worse than predicting no change. They are those of ideal, clean faces, and can be many times the measured ones, above all on diamond, SiC and nitrides. Our DFT code often warns that a k-mesh, which is shifted off Γ, lacks the crystal's symmetry. For 107 bulk crystals with that warning, the HSE06 gaps were within 0.1 eV of VASP's. Its effect on the slabs is untested.", "warnings": ["Nothing tests how far the two crystals would react in time, or whether this interface could be grown. Other faces, endings or oxygen contents can give very different values."], "caution": "Some of these results are doubtful; see the notes after them.", "substrate": {"formula": "CaSnO3", "space_group": "R-3", "lattice_lengths_A": [5.504, 5.504, 15.254], "face": "(0001)", "cells_in_the_ending": 1, "outer_planes_before_relaxing": "Ca, O₃ at 0.9 Å, Sn at 1.9 Å, Sn at 2.3 Å", "on_the_relaxed_bare_face": "each element's outermost atom lies at a depth of 0.0 Å for Ca, 0.6 Å for O and 1.6 Å for Sn", "hse06_gap_eV": 4.8, "r2scan_rvv10_gap_without_spin_orbit_coupling_eV": 3.74, "spin_orbit_coupling_included": true, "bare_ionisation_energy_eV": 5.34, "bare_electron_affinity_eV": 0.54}, "film": {"formula": "LaTe", "space_group": "Fm-3m", "lattice_lengths_A": [6.466, 6.466, 6.466], "face": "(100)", "cells_in_the_ending": 1, "outer_planes_before_relaxing": "LaTe, LaTe at 3.2 Å", "on_the_relaxed_bare_face": "each element's outermost atom lies at a depth of 0.0 Å for Te and 0.4 Å for La", "note": "The lattice lengths are the unstrained crystal's, and the bare levels the strained film's.", "bare_work_function_eV": 2.72}, "fit": "6 cells of LaTe(100) on 5 of CaSnO₃(0001), with [01-1] along [10-10], in 131.2 Å² and 248 atoms; the film is strained by +4.2% and +0.3% in the plane and −0.4% along its normal", "values": {"electron_barrier_eV": -0.35, "hole_barrier_eV": 5.15, "work_of_separation_J_per_m2": 0.91, "shortest_distance_across_A": 2.27, "interface_dipole_eV": 2.54}, "standard_errors": {"electron_barrier_eV": 0.35, "hole_barrier_eV": 0.35, "interface_dipole_eV": 0.35}, "definitions": {"electron_barrier_eV": "The substrate's conduction edge less the Fermi level.", "hole_barrier_eV": "The Fermi level less the substrate's valence edge.", "work_of_separation_J_per_m2": "The energy to part the interface into two relaxed slabs, with the film still strained.", "shortest_distance_across_A": "The shortest distance between an atom of the substrate and one of the film.", "interface_dipole_eV": "How far joining raises the film's levels against the substrate's, from where a common vacuum level puts them.", "standard_errors": "Rough allowances for tied endings, a field in a slab, charge in r²SCAN's bands or a semimetal's gap on the k-mesh. They aren't statistical, and leave out the method's own error."}, "search": ["the learned potential PET-MAD, with D3's dispersion, relaxed 32 placings, and has a work of separation of 0.95 J/m² for this one", "CaSnO₃ ends, before relaxing and in one cell of its face, in Ca, O₃ at 0.9 Å, Sn at 1.9 Å, Sn at 2.3 Å", "LaTe ends, before relaxing and in one cell of its face, in LaTe, LaTe at 3.2 Å"], "other_endings": [], "bonding": "shortest distance across 2.27 Å (La–O, the film's atom first); contacts within 1.17 times their covalent radii and 0.7 Å of both atoms' shortest: La–O 9.9 per nm² at 2.27–2.87 Å, Te–Ca 4.6 per nm² at 3.03–3.28 Å", "structure": {"cell_A": [[0.0, 9.532, 0.0], [-13.759, -4.766, 0.0], [0.0, 0.0, 44.8]], "symbols": "Ca O O O Sn Sn O O O Ca Ca O O O Sn Sn O O O Ca Ca O O O Sn Sn O O O Ca Ca O O O Sn Sn O O O Ca Ca O O O Sn Sn O O O Ca Ca O O O Sn Sn O O O Ca Ca O O O Sn Sn O O O Ca Ca O O O Sn Sn O O O Ca Ca O O O Sn Sn O O O Ca Ca O O O Sn Sn O O O Ca Ca O O O Sn Sn O O O Ca Ca O O O Sn Sn O O O Ca Ca O O O Sn Sn O O O Ca Ca O O O Sn Sn O O O Ca Ca O O O Sn Sn O O O Ca Ca O O O Sn Sn O O O Ca Ca O O O Sn Sn O O O Ca Ca O O O Sn Sn O O O Ca Ca O O O Sn Sn O O O Ca Ca O O O Sn Sn O O O Ca La Te La Te La Te La Te La Te La Te La Te La Te La Te La Te La Te La Te La Te La Te La Te La Te La Te La Te La Te La Te La Te La Te La Te La Te", "substrate_atoms": 200, "positions_from_the_learned_potential_A": [[-11.01, -0.0, 6.94], [-9.94, 1.77, 7.61], [-7.57, 0.04, 7.6], [-7.26, 2.96, 7.61], [-11.01, 3.18, 8.63], [-8.25, 1.59, 8.84], [-9.35, 3.0, 9.91], [-11.68, 4.7, 9.92], [-11.98, 1.83, 9.91], [-11.01, -0.0, 10.86], [-11.01, 3.18, 11.74], [-7.13, 0.17, 12.68], [-7.59, 3.27, 12.68], [-10.05, 1.32, 12.68], [-8.26, 1.59, 13.65], [-11.01, 0.0, 14.03], [-6.63, 1.42, 15.01], [-8.92, 3.08, 15.01], [-9.22, 0.26, 15.01], [-11.01, 3.18, 15.94], [-8.26, 1.59, 16.83], [-12.63, 3.35, 17.76], [-10.34, 1.68, 17.76], [-10.05, 4.5, 17.76], [-8.26, 4.77, 18.74], [-11.01, 3.18, 19.12], [-12.13, 4.6, 20.09], [-11.67, 1.5, 20.09], [-9.22, 3.44, 20.09], [-8.25, 1.58, 20.96], [-11.03, 0.0, 21.79], [-10.04, 1.6, 23.09], [-7.49, 0.13, 22.92], [-7.42, 3.06, 23.09], [-11.06, 3.15, 24.05], [-8.3, 1.56, 24.23], [-9.49, 2.73, 25.45], [-11.64, 4.66, 25.41], [-12.18, 1.89, 25.39], [-8.45, 4.69, 25.15], [-5.5, -0.0, 6.94], [-4.43, 1.77, 7.61], [-2.07, 0.04, 7.6], [-1.75, 2.96, 7.61], [-5.5, 3.18, 8.63], [-2.75, 1.59, 8.84], [-3.85, 3.0, 9.91], [-6.18, 4.7, 9.92], [-6.48, 1.83, 9.91], [-5.5, -0.0, 10.86], [-5.5, 3.18, 11.74], [-1.63, 0.17, 12.68], [-2.09, 3.27, 12.68], [-4.54, 1.32, 12.68], [-2.75, 1.59, 13.65], [-5.5, 0.0, 14.03], [-1.12, 1.42, 15.01], [-3.42, 3.08, 15.01], [-3.71, 0.26, 15.01], [-5.5, 3.18, 15.94], [-2.75, 1.59, 16.83], [-7.13, 3.35, 17.76], [-4.84, 1.68, 17.76], [-4.54, 4.5, 17.76], [-2.75, 4.77, 18.74], [-5.5, 3.18, 19.12], [-6.63, 4.6, 20.09], [-6.17, 1.5, 20.09], [-3.71, 3.44, 20.09], [-2.73, 1.6, 20.92], [-5.5, -0.0, 21.78], [-4.61, 1.58, 23.17], [-1.97, 0.07, 23.02], [-1.83, 2.85, 22.84], [-5.56, 3.21, 24.11], [-2.79, 1.6, 24.19], [-3.91, 2.8, 25.42], [-6.26, 4.77, 25.23], [-6.69, 1.97, 25.45], [-2.94, 4.76, 25.87], [-8.25, 4.77, 6.94], [-7.18, 6.53, 7.61], [-4.82, 4.81, 7.6], [-4.5, 7.72, 7.61], [-8.25, -1.59, 8.63], [-5.5, 6.35, 8.84], [-6.6, -1.76, 9.91], [-8.93, -0.07, 9.92], [-9.23, -2.94, 9.91], [-8.25, 4.76, 10.86], [-8.26, -1.59, 11.74], [-4.38, 4.94, 12.68], [-4.84, -1.5, 12.68], [-7.29, 6.09, 12.68], [-5.5, 6.36, 13.65], [-8.26, 4.77, 14.03], [-3.88, 6.18, 15.01], [-6.17, -1.68, 15.01], [-6.47, 5.03, 15.01], [-8.26, -1.59, 15.94], [-5.5, 6.36, 16.83], [-9.88, -1.42, 17.76], [-7.59, 6.45, 17.76], [-7.29, -0.26, 17.76], [-5.5, -0.0, 18.74], [-8.26, -1.59, 19.12], [-9.38, -0.17, 20.09], [-8.92, 6.26, 20.09], [-6.47, -1.32, 20.09], [-5.5, 6.35, 20.95], [-8.25, 4.75, 21.8], [-7.18, 6.45, 22.9], [-4.7, 4.81, 23.06], [-4.61, 7.81, 23.0], [-8.26, -1.59, 23.83], [-5.51, 6.35, 24.21], [-6.64, -1.81, 25.23], [-8.74, -0.15, 25.24], [-9.24, -2.78, 25.29], [-5.45, 0.1, 25.2], [-13.76, 4.77, 6.94], [-12.69, -3.0, 7.61], [-10.32, 4.81, 7.6], [-10.01, -1.81, 7.61], [-13.76, -1.59, 8.63], [-11.01, -3.18, 8.84], [-12.1, -1.76, 9.91], [-0.67, 4.7, 9.92], [-0.98, 1.83, 9.91], [-13.76, 4.76, 10.86], [-0.0, 3.18, 11.74], [-9.88, 4.94, 12.68], [-10.34, -1.5, 12.68], [-12.8, -3.44, 12.68], [-11.01, -3.18, 13.65], [-13.76, -4.77, 14.03], [-9.38, 6.18, 15.01], [-11.67, -1.68, 15.01], [-11.97, 5.03, 15.01], [-0.0, 3.18, 15.94], [-11.01, -3.18, 16.83], [-1.63, 3.35, 17.76], [-13.09, -3.08, 17.76], [-12.8, -0.26, 17.76], [-11.01, -0.0, 18.74], [-13.76, -1.59, 19.12], [-1.12, 4.6, 20.09], [-0.67, 1.5, 20.09], [-11.97, -1.32, 20.09], [-11.0, -3.17, 20.97], [-0.03, -0.01, 21.8], [-12.79, -3.2, 23.18], [-10.13, 4.82, 23.17], [-10.19, -1.76, 23.01], [-0.1, 3.17, 24.03], [-11.05, -3.18, 24.33], [-12.18, -1.86, 25.48], [-1.03, 4.73, 24.88], [-1.18, 1.99, 25.37], [-10.97, 0.02, 25.18], [-2.75, 4.77, 6.94], [-1.68, 6.53, 7.61], [-13.08, 0.04, 7.6], [-12.76, 2.96, 7.61], [-2.75, 7.94, 8.63], [-13.76, 1.59, 8.84], [-1.1, 7.77, 9.91], [-3.42, -0.07, 9.92], [-3.73, 6.6, 9.91], [-2.75, 4.76, 10.86], [-2.75, 7.94, 11.74], [-12.63, 0.17, 12.68], [-13.09, 3.27, 12.68], [-1.79, 6.09, 12.68], [-0.0, 6.36, 13.65], [-2.75, 4.77, 14.03], [-12.13, 1.42, 15.01], [-0.67, 7.85, 15.01], [-0.96, 5.03, 15.01], [-2.75, 7.94, 15.94], [-0.0, 6.36, 16.83], [-4.38, -1.42, 17.76], [-2.09, 6.45, 17.76], [-1.79, -0.26, 17.76], [-0.0, 9.53, 18.74], [-2.75, 7.94, 19.12], [-3.88, -0.17, 20.09], [-3.42, 6.26, 20.09], [-0.96, 8.21, 20.09], [-0.03, 6.37, 20.93], [-2.73, 4.76, 21.89], [-1.64, 6.6, 22.79], [-12.85, 0.04, 23.14], [-12.87, 3.07, 23.07], [-2.76, 7.93, 23.93], [-0.09, 6.34, 24.19], [-1.22, 7.62, 25.33], [-3.23, -0.07, 25.37], [-3.81, 6.72, 25.31], [-0.12, 0.04, 25.17], [-0.54, 4.92, 37.49], [-12.01, -2.23, 37.86], [-12.02, -2.21, 34.56], [-0.55, 4.94, 34.43], [-0.56, 4.91, 31.33], [-12.01, -2.21, 31.24], [-12.11, -2.19, 28.02], [-0.66, 4.93, 28.12], [-0.54, 0.15, 37.49], [-12.01, 2.54, 37.86], [-12.02, 2.55, 34.56], [-0.55, 0.17, 34.43], [-0.54, 0.17, 31.4], [-12.01, 2.55, 31.1], [-11.7, 2.88, 27.57], [-0.35, 0.1, 28.24], [-5.13, 4.92, 37.49], [-2.83, 2.54, 37.86], [-2.85, 2.55, 34.56], [-5.14, 4.94, 34.43], [-5.13, 4.94, 31.34], [-2.84, 2.51, 31.16], [-2.83, 2.07, 27.85], [-5.02, 4.79, 28.21], [-5.13, 0.15, 37.49], [-2.83, 7.3, 37.86], [-2.85, 7.32, 34.56], [-5.14, 0.17, 34.43], [-5.12, 0.14, 31.39], [-2.83, 7.32, 31.08], [-2.78, 7.72, 27.52], [-5.36, 0.04, 28.22], [-9.71, 4.92, 37.49], [-7.42, 2.54, 37.86], [-7.43, 2.55, 34.56], [-9.72, 4.94, 34.43], [-9.74, 4.93, 31.39], [-7.43, 2.54, 31.16], [-7.44, 2.49, 27.84], [-9.51, 5.07, 28.2], [-9.71, 0.15, 37.49], [-7.42, -2.23, 37.86], [-7.43, -2.21, 34.56], [-9.72, 0.17, 34.43], [-9.72, 0.16, 31.39], [-7.45, -2.21, 31.1], [-7.89, -1.86, 27.32], [-9.98, 0.3, 28.21]], "relaxed_positions_A": [[-11.01, -0.0, 6.94], [-9.94, 1.77, 7.61], [-7.57, 0.04, 7.6], [-7.26, 2.96, 7.61], [-11.01, 3.18, 8.63], [-8.25, 1.59, 8.84], [-9.35, 3.0, 9.91], [-11.68, 4.7, 9.92], [-11.98, 1.83, 9.91], [-11.01, -0.0, 10.86], [-11.01, 3.18, 11.74], [-7.13, 0.17, 12.68], [-7.59, 3.27, 12.68], [-10.05, 1.32, 12.68], [-8.26, 1.59, 13.65], [-11.01, 0.0, 14.03], [-6.63, 1.42, 15.01], [-8.92, 3.08, 15.01], [-9.22, 0.26, 15.01], [-11.01, 3.18, 15.94], [-8.26, 1.59, 16.83], [-12.63, 3.35, 17.76], [-10.34, 1.68, 17.76], [-10.05, 4.5, 17.76], [-8.26, 4.77, 18.74], [-11.01, 3.18, 19.12], [-12.13, 4.6, 20.09], [-11.67, 1.5, 20.09], [-9.22, 3.44, 20.09], [-8.27, 1.58, 21.06], [-11.07, -0.02, 21.81], [-10.01, 1.57, 23.0], [-7.48, 0.14, 22.96], [-7.48, 3.0, 23.09], [-11.08, 3.11, 23.92], [-8.37, 1.51, 24.29], [-9.69, 2.61, 25.43], [-11.68, 4.49, 25.39], [-12.19, 1.75, 25.25], [-8.41, 4.47, 25.27], [-5.5, -0.0, 6.94], [-4.43, 1.77, 7.61], [-2.07, 0.04, 7.6], [-1.75, 2.96, 7.61], [-5.5, 3.18, 8.63], [-2.75, 1.59, 8.84], [-3.85, 3.0, 9.91], [-6.18, 4.7, 9.92], [-6.48, 1.83, 9.91], [-5.5, -0.0, 10.86], [-5.5, 3.18, 11.74], [-1.63, 0.17, 12.68], [-2.09, 3.27, 12.68], [-4.54, 1.32, 12.68], [-2.75, 1.59, 13.65], [-5.5, 0.0, 14.03], [-1.12, 1.42, 15.01], [-3.42, 3.08, 15.01], [-3.71, 0.26, 15.01], [-5.5, 3.18, 15.94], [-2.75, 1.59, 16.83], [-7.13, 3.35, 17.76], [-4.84, 1.68, 17.76], [-4.54, 4.5, 17.76], [-2.75, 4.77, 18.74], [-5.5, 3.18, 19.12], [-6.63, 4.6, 20.09], [-6.17, 1.5, 20.09], [-3.71, 3.44, 20.09], [-2.74, 1.63, 21.02], [-5.53, -0.03, 21.81], [-4.7, 1.52, 23.22], [-1.95, 0.22, 23.06], [-2.17, 2.96, 22.88], [-5.63, 3.26, 24.04], [-2.91, 1.64, 24.28], [-4.15, 2.79, 25.44], [-6.26, 4.86, 25.16], [-6.89, 2.15, 25.57], [-2.91, 4.63, 25.83], [-8.25, 4.77, 6.94], [-7.18, 6.53, 7.61], [-4.82, 4.81, 7.6], [-4.5, 7.72, 7.61], [-8.25, -1.59, 8.63], [-5.5, 6.35, 8.84], [-6.6, -1.76, 9.91], [-8.93, -0.07, 9.92], [-9.23, -2.94, 9.91], [-8.25, 4.76, 10.86], [-8.26, -1.59, 11.74], [-4.38, 4.94, 12.68], [-4.84, -1.5, 12.68], [-7.29, 6.09, 12.68], [-5.5, 6.36, 13.65], [-8.26, 4.77, 14.03], [-3.88, 6.18, 15.01], [-6.17, -1.68, 15.01], [-6.47, 5.03, 15.01], [-8.26, -1.59, 15.94], [-5.5, 6.36, 16.83], [-9.88, -1.42, 17.76], [-7.59, 6.45, 17.76], [-7.29, -0.26, 17.76], [-5.5, 0.0, 18.74], [-8.26, -1.59, 19.12], [-9.38, -0.17, 20.09], [-8.92, 6.26, 20.09], [-6.47, -1.32, 20.09], [-5.5, 6.35, 20.98], [-8.2, 4.77, 21.84], [-7.09, 6.53, 22.81], [-4.78, 4.84, 22.94], [-4.54, 7.77, 22.89], [-8.24, -1.62, 23.8], [-5.45, 6.39, 24.17], [-6.53, -1.74, 25.19], [-8.76, -0.24, 25.25], [-9.04, -2.93, 25.26], [-5.57, 0.29, 25.25], [-13.76, 4.77, 6.94], [-12.69, -3.0, 7.61], [-10.32, 4.81, 7.6], [-10.01, -1.81, 7.61], [-13.76, -1.59, 8.63], [-11.01, -3.18, 8.84], [-12.1, -1.76, 9.91], [-0.67, 4.7, 9.92], [-0.98, 1.83, 9.91], [-13.76, 4.76, 10.86], [0.0, 3.18, 11.74], [-9.88, 4.94, 12.68], [-10.34, -1.5, 12.68], [-12.8, -3.44, 12.68], [-11.01, -3.18, 13.65], [-13.76, -4.77, 14.03], [-9.38, 6.18, 15.01], [-11.67, -1.68, 15.01], [-11.97, 5.03, 15.01], [0.0, 3.18, 15.94], [-11.01, -3.18, 16.83], [-1.63, 3.35, 17.76], [-13.09, -3.08, 17.76], [-12.8, -0.26, 17.76], [-11.01, 0.0, 18.74], [-13.76, -1.59, 19.12], [-1.12, 4.6, 20.09], [-0.67, 1.5, 20.09], [-11.97, -1.32, 20.09], [-11.04, -3.2, 21.1], [-0.01, -0.04, 21.84], [-12.32, -3.66, 23.0], [-9.88, 4.71, 23.35], [-10.23, -1.74, 23.12], [-0.19, 3.3, 23.74], [-10.93, -3.31, 24.4], [-11.81, -2.17, 25.85], [-1.05, 4.84, 24.79], [-1.6, 2.05, 25.77], [-11.0, -0.16, 25.25], [-2.75, 4.77, 6.94], [-1.68, 6.53, 7.61], [-13.08, 0.04, 7.6], [-12.76, 2.96, 7.61], [-2.75, 7.94, 8.63], [-13.76, 1.59, 8.84], [-1.1, 7.77, 9.91], [-3.42, -0.07, 9.92], [-3.73, 6.6, 9.91], [-2.75, 4.76, 10.86], [-2.75, 7.94, 11.74], [-12.63, 0.17, 12.68], [-13.09, 3.27, 12.68], [-1.79, 6.09, 12.68], [0.0, 6.36, 13.65], [-2.75, 4.77, 14.03], [-12.13, 1.42, 15.01], [-0.67, 7.85, 15.01], [-0.96, 5.03, 15.01], [-2.75, 7.94, 15.94], [0.0, 6.36, 16.83], [-4.38, -1.42, 17.76], [-2.09, 6.45, 17.76], [-1.79, -0.26, 17.76], [0.0, 9.53, 18.74], [-2.75, 7.94, 19.12], [-3.88, -0.17, 20.09], [-3.42, 6.26, 20.09], [-0.96, 8.21, 20.09], [0.0, 6.37, 20.97], [-2.76, 4.87, 21.91], [-1.66, 6.75, 22.72], [-13.08, 0.25, 22.79], [-12.82, 2.99, 22.91], [-2.75, 8.02, 23.88], [-0.13, 6.44, 24.12], [-1.13, 7.87, 25.22], [-3.4, -0.14, 25.3], [-3.67, 6.65, 25.2], [-0.09, 0.43, 25.2], [-0.5, 4.96, 37.57], [-11.96, -2.19, 37.94], [-11.97, -2.17, 34.64], [-0.51, 4.98, 34.51], [-0.54, 5.0, 31.35], [-11.97, -2.19, 31.37], [-12.04, -2.16, 28.12], [-0.57, 5.02, 28.09], [-0.5, 0.19, 37.57], [-11.96, 2.57, 37.94], [-11.97, 2.59, 34.64], [-0.51, 0.21, 34.51], [-0.55, 0.16, 31.44], [-11.98, 2.59, 31.21], [-11.66, 2.82, 27.33], [-0.25, 0.07, 28.28], [-5.08, 4.96, 37.57], [-2.79, 2.57, 37.94], [-2.8, 2.59, 34.64], [-5.09, 4.98, 34.51], [-5.08, 4.98, 31.38], [-2.8, 2.57, 31.25], [-2.75, 2.09, 27.85], [-4.98, 5.0, 28.21], [-5.08, 0.19, 37.57], [-2.79, 7.34, 37.94], [-2.8, 7.36, 34.64], [-5.09, 0.21, 34.51], [-5.08, 0.17, 31.43], [-2.81, 7.36, 31.18], [-2.71, 7.74, 27.38], [-5.27, -0.01, 28.26], [-9.67, 4.96, 37.57], [-7.38, 2.57, 37.94], [-7.39, 2.59, 34.64], [-9.68, 4.98, 34.51], [-9.65, 4.9, 31.43], [-7.35, 2.57, 31.32], [-7.16, 2.54, 28.05], [-9.5, 5.03, 28.23], [-9.67, 0.19, 37.57], [-7.38, -2.19, 37.94], [-7.39, -2.17, 34.64], [-9.68, 0.21, 34.51], [-9.7, 0.28, 31.43], [-7.43, -2.17, 31.22], [-7.73, -1.98, 27.24], [-9.8, 0.3, 28.23]], "largest_force_eV_per_A": 0.311}, "notes_on_the_results": {"warnings": ["The Fermi level has reached r²SCAN's own conduction band, whose carriers hold it back, so the barriers are less sure. The edges are read just behind the relaxed atoms.", "A negative barrier's size isn't reliable, since the edges were corrected after the charge had settled, and the k-mesh misses the band's extremum. It means that there is little or no barrier, and that the other is about the gap.", "Relaxation hadn't settled in the joined cell (0.31 eV/Å)."]}, "run_times": ["structure search with the learned potential PET-MAD and D3 (248 atoms): 627 s on 16 vCPUs (AMD EPYC).", "r²SCAN+rVV10 potentials and edges of a bulk crystal in our DFT code (10 atoms): 6 s on 16 vCPUs (AMD EPYC).", "HSE06 band edges of a bulk crystal in our DFT code (10 atoms): 25 s on 16 vCPUs (Intel Xeon).", "r²SCAN+rVV10 relaxation of a slab in our DFT code, 3 runs (248 atoms): 7,637 to 14,299 s each on 16 vCPUs (Intel Xeon).", "r²SCAN+rVV10 single point of a slab in our DFT code (248 atoms): 1,770 s on 60 vCPUs (Intel Xeon).", "r²SCAN+rVV10 relaxation of a slab in our DFT code, 2 runs (48 to 200 atoms): 171 to 208 s each on 16 vCPUs (AMD EPYC, Intel Xeon).", "r²SCAN+rVV10 single point of a slab in our DFT code, 2 runs (48 to 200 atoms): 61 to 191 s each on 16 vCPUs (Intel Xeon)."]}